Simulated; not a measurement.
{"series": "Interstitials diffusing along the coincidence interface of C54 TiSi2(001) with Si-terminated 3C-SiC(111)", "what_changes": "the moving element", "about": "These values are gathered from the members' own records, and the series may have further members that aren't given here. A pair of members is compared in the methods that have both. The methods disagree on it if two put it in opposite orders, each by more than any stated margin, and it's otherwise too close to tell if one is within that margin. Signs are counted likewise. A percentage is null where the mean size is within the margin. Agreement between methods doesn't show that they're right.", "quantities": [{"quantity": "migration barrier in the easiest direction, in eV", "methods_and_checks": ["r²SCAN forms and saddles in the DFT code, from a learned potential's search, with the other methods as single points on those structures, scaled to their own lattices. They're at 0 K, with one defect in a small periodic cell. Each migration barrier counts from the lowest state in its own cell, so an interface that binds the mover can have a higher one than the crystal and still carry more. A migration barrier leaves out the cost of forming the defect. Antisites weren't sought beside a guest, while one of the host's own defects stands for any small group that was found with that atom less or more. Guests weren't tried inside the liner or cap. This sort missed its lab check, of activation energies along wires' interfaces. Differences between liners or caps were off by 0.39 eV, or 128% of their measured size. Real liners and caps are often amorphous, and ours are crystals. The clean interface already has Ti on a site of the crystal's Si (0.8 Å from the plane) and Si on a site of the crystal's Ti (1.4 Å from the plane). Sites here are named by their atoms in the clean cell. So a guest or vacancy in such an atom's place is really on the other sublattice, and its binding includes that antisite's removal, while the other element in its place restores the crystal's order."], "members": [{"member": "H as an interstitial", "r²SCAN": 0.78, "PBEsol": 0.82, "RPBE": 0.75}, {"member": "B as an interstitial", "r²SCAN": 1.78, "PBEsol": 1.78, "RPBE": 1.68}, {"member": "C as an interstitial", "r²SCAN": 1.98, "PBEsol": 1.83, "RPBE": 1.79}, {"member": "N as an interstitial", "r²SCAN": 2.74, "PBEsol": 2.28, "RPBE": 2.35}, {"member": "O as an interstitial", "r²SCAN": 1.81, "PBEsol": 1.61, "RPBE": 1.6}, {"member": "F as an interstitial", "note": "For F as an interstitial, at the interface: its lowest form also has Si of the clean cell over 0.7 Å from any site, as when the guest pushes an atom aside or takes its place, or the other material flexes.", "r²SCAN": 1.66, "PBEsol": 1.24, "RPBE": 1.48}, {"member": "the Si interstitial", "note": "For the Si interstitial, at the interface: in this narrow cell its displaced atoms can form a row that closes on its own image, which is no lone defect. Such forms were set aside, with the hops whose proposed paths pass them, though one such form lies 0.41 eV lower in r²SCAN, at the relaxations' settings. ", "r²SCAN": 0.95, "PBEsol": 0.87, "RPBE": 0.91}, {"member": "the Ti interstitial", "note": "This cell has three times the area of our usual one for this interface, in which a defect can join its own image, so other movers' values in that one aren't strictly comparable.", "r²SCAN": 2.44, "PBEsol": 2.48, "RPBE": 2.27}], "agreement": {"margin": 0.05, "all methods": {"on_each_member's_sign": {"agree": 8, "disagree": 0}, "on_each_pair's_order": {"agree": 24, "disagree": 1, "too_close_to_tell": 3}}, "PBEsol against r²SCAN": {"on_each_member's_sign": {"agree": 8, "disagree": 0}, "on_each_pair's_order": {"agree": 24, "disagree": 1, "too_close_to_tell": 3}, "mean_difference": -0.154, "mean_absolute_difference_as_percent_of_the_mean_size": 9.8, "mean_absolute_difference_in_changes_between_members_as_percent_of_their_mean_size": 29.2}, "RPBE against r²SCAN": {"on_each_member's_sign": {"agree": 8, "disagree": 0}, "on_each_pair's_order": {"agree": 27, "disagree": 0, "too_close_to_tell": 1}, "mean_difference": -0.164, "mean_absolute_difference_as_percent_of_the_mean_size": 9.3, "mean_absolute_difference_in_changes_between_members_as_percent_of_their_mean_size": 16.5}}}, {"quantity": "segregation energy of the lowest state, in eV (negative where it's bound)", "methods_and_checks": [{"for": ["H as an interstitial", "B as an interstitial", "C as an interstitial", "N as an interstitial", "O as an interstitial", "F as an interstitial", "the Si interstitial"], "about": "r²SCAN forms and saddles in the DFT code, from a learned potential's search, with the other methods as single points on those structures, scaled to their own lattices. They're at 0 K, with one defect in a small periodic cell. Each migration barrier counts from the lowest state in its own cell, so an interface that binds the mover can have a higher one than the crystal and still carry more. A migration barrier leaves out the cost of forming the defect. Antisites weren't sought beside a guest, while one of the host's own defects stands for any small group that was found with that atom less or more. Guests weren't tried inside the liner or cap. This sort missed its lab check, of activation energies along wires' interfaces. Differences between liners or caps were off by 0.39 eV, or 128% of their measured size. Real liners and caps are often amorphous, and ours are crystals. The clean interface already has Ti on a site of the crystal's Si (0.8 Å from the plane) and Si on a site of the crystal's Ti (1.4 Å from the plane). Sites here are named by their atoms in the clean cell. So a guest or vacancy in such an atom's place is really on the other sublattice, and its binding includes that antisite's removal, while the other element in its place restores the crystal's order."}, {"for": ["the Ti interstitial"], "about": "r²SCAN forms and saddles in the DFT code, from a learned potential's search, with the other methods as single points on those structures, scaled to their own lattices. They're at 0 K, with one defect in a small periodic cell. Each migration barrier counts from the lowest state in its own cell, so an interface that binds the mover can have a higher one than the crystal and still carry more. A migration barrier leaves out the cost of forming the defect. Antisites weren't sought beside a guest, while one of the host's own defects stands for any small group that was found with that atom less or more. Guests weren't tried inside the liner or cap. This sort missed its lab check, of activation energies along wires' interfaces. Differences between liners or caps were off by 0.39 eV, or 128% of their measured size. Real liners and caps are often amorphous, and ours are crystals. The perfect crystal's energy, from which a segregation energy counts, is corrected to a cell of 384 sites, by r²SCAN's change there, in every method. The clean interface already has Ti on a site of the crystal's Si (0.8 Å from the plane) and Si on a site of the crystal's Ti (1.4 Å from the plane). Sites here are named by their atoms in the clean cell. So a guest or vacancy in such an atom's place is really on the other sublattice, and its binding includes that antisite's removal, while the other element in its place restores the crystal's order."}], "members": [{"member": "H as an interstitial", "r²SCAN": -0.29, "PBEsol": -0.3, "RPBE": -0.3}, {"member": "B as an interstitial", "r²SCAN": -0.42, "PBEsol": -0.39, "RPBE": -0.44}, {"member": "C as an interstitial", "r²SCAN": -1.9, "PBEsol": -1.5, "RPBE": -1.79}, {"member": "N as an interstitial", "r²SCAN": -2.59, "PBEsol": -2.32, "RPBE": -2.38}, {"member": "O as an interstitial", "r²SCAN": -2.46, "PBEsol": -2.21, "RPBE": -2.28}, {"member": "F as an interstitial", "note": "For F as an interstitial, at the interface: its lowest form also has Si of the clean cell over 0.7 Å from any site, as when the guest pushes an atom aside or takes its place, or the other material flexes. For F as an interstitial, in the perfect crystal: its lowest form also has Si of the clean cell over 0.7 Å from any site, as when the guest pushes an atom aside or takes its place.", "r²SCAN": -2.2, "PBEsol": -1.82, "RPBE": -2.09}, {"member": "the Si interstitial", "note": "For the Si interstitial, at the interface: in this narrow cell its displaced atoms can form a row that closes on its own image, which is no lone defect. Such forms were set aside, with the hops whose proposed paths pass them, though one such form lies 0.41 eV lower in r²SCAN, at the relaxations' settings. ", "r²SCAN": -0.7, "PBEsol": -0.51, "RPBE": -0.79}, {"member": "the Ti interstitial", "note": "For the Ti interstitial, in the perfect crystal: its route in any direction passes a form with an atom on another element's site, and such routes weren't sought systematically. This cell has three times the area of our usual one for this interface, in which a defect can join its own image, so other movers' values in that one aren't strictly comparable.", "r²SCAN": -1.96, "PBEsol": -2.13, "RPBE": -1.97}], "agreement": {"margin": 0.05, "all methods": {"on_each_member's_sign": {"agree": 8, "disagree": 0}, "on_each_pair's_order": {"agree": 27, "disagree": 1}}, "PBEsol against r²SCAN": {"on_each_member's_sign": {"agree": 8, "disagree": 0}, "on_each_pair's_order": {"agree": 27, "disagree": 1}, "mean_difference": 0.168, "mean_absolute_difference_as_percent_of_the_mean_size": 13.6, "mean_absolute_difference_in_changes_between_members_as_percent_of_their_mean_size": 21.8}, "RPBE against r²SCAN": {"on_each_member's_sign": {"agree": 8, "disagree": 0}, "on_each_pair's_order": {"agree": 28, "disagree": 0}, "mean_difference": 0.06, "mean_absolute_difference_as_percent_of_the_mean_size": 5.9, "mean_absolute_difference_in_changes_between_members_as_percent_of_their_mean_size": 11.6}}}, {"quantity": "migration barrier in the easiest direction less the perfect crystal's, in eV", "methods_and_checks": ["r²SCAN forms and saddles in the DFT code, from a learned potential's search, with the other methods as single points on those structures, scaled to their own lattices. They're at 0 K, with one defect in a small periodic cell. Each migration barrier counts from the lowest state in its own cell, so an interface that binds the mover can have a higher one than the crystal and still carry more. A migration barrier leaves out the cost of forming the defect. Antisites weren't sought beside a guest, while one of the host's own defects stands for any small group that was found with that atom less or more. Guests weren't tried inside the liner or cap. This sort missed its lab check, of activation energies along wires' interfaces. Differences between liners or caps were off by 0.39 eV, or 128% of their measured size. Real liners and caps are often amorphous, and ours are crystals. The clean interface already has Ti on a site of the crystal's Si (0.8 Å from the plane) and Si on a site of the crystal's Ti (1.4 Å from the plane). Sites here are named by their atoms in the clean cell. So a guest or vacancy in such an atom's place is really on the other sublattice, and its binding includes that antisite's removal, while the other element in its place restores the crystal's order."], "members": [{"member": "H as an interstitial", "r²SCAN": 0.39, "PBEsol": 0.38, "RPBE": 0.37}, {"member": "B as an interstitial", "r²SCAN": 0.07, "PBEsol": 0.03, "RPBE": 0.08}, {"member": "C as an interstitial", "r²SCAN": 1.0, "PBEsol": 0.89, "RPBE": 0.95}, {"member": "N as an interstitial", "r²SCAN": 1.8, "PBEsol": 1.47, "RPBE": 1.53}, {"member": "O as an interstitial", "r²SCAN": 1.35, "PBEsol": 1.25, "RPBE": 1.25}, {"member": "F as an interstitial", "note": "For F as an interstitial, at the interface: its lowest form also has Si of the clean cell over 0.7 Å from any site, as when the guest pushes an atom aside or takes its place, or the other material flexes. For F as an interstitial, in the perfect crystal: its lowest form also has Si of the clean cell over 0.7 Å from any site, as when the guest pushes an atom aside or takes its place.", "r²SCAN": 1.31, "PBEsol": 0.95, "RPBE": 1.22}, {"member": "the Si interstitial", "note": "For the Si interstitial, at the interface: in this narrow cell its displaced atoms can form a row that closes on its own image, which is no lone defect. Such forms were set aside, with the hops whose proposed paths pass them, though one such form lies 0.41 eV lower in r²SCAN, at the relaxations' settings. ", "r²SCAN": 0.89, "PBEsol": 0.77, "RPBE": 0.83}, {"member": "the Ti interstitial", "note": "For the Ti interstitial, in the perfect crystal: its route in any direction passes a form with an atom on another element's site, and such routes weren't sought systematically. This cell has three times the area of our usual one for this interface, in which a defect can join its own image, so other movers' values in that one aren't strictly comparable.", "r²SCAN": 1.36, "PBEsol": 1.39, "RPBE": 1.32}], "agreement": {"margin": 0.05, "all methods": {"on_each_member's_sign": {"agree": 7, "disagree": 0, "too_close_to_tell": 1}, "on_each_pair's_order": {"agree": 25, "disagree": 0, "too_close_to_tell": 3}}, "PBEsol against r²SCAN": {"on_each_member's_sign": {"agree": 7, "disagree": 0, "too_close_to_tell": 1}, "on_each_pair's_order": {"agree": 25, "disagree": 0, "too_close_to_tell": 3}, "mean_difference": -0.13, "mean_absolute_difference_as_percent_of_the_mean_size": 13.5, "mean_absolute_difference_in_changes_between_members_as_percent_of_their_mean_size": 24.6}, "RPBE against r²SCAN": {"on_each_member's_sign": {"agree": 8, "disagree": 0}, "on_each_pair's_order": {"agree": 25, "disagree": 0, "too_close_to_tell": 3}, "mean_difference": -0.0775, "mean_absolute_difference_as_percent_of_the_mean_size": 7.8, "mean_absolute_difference_in_changes_between_members_as_percent_of_their_mean_size": 13.5}}}, {"quantity": "activation energy of that mover's dilute flux in the easiest direction less the perfect crystal's, in eV (with the segregation energy counted)", "methods_and_checks": [{"for": ["H as an interstitial", "B as an interstitial", "C as an interstitial", "N as an interstitial", "O as an interstitial", "F as an interstitial", "the Si interstitial"], "about": "r²SCAN forms and saddles in the DFT code, from a learned potential's search, with the other methods as single points on those structures, scaled to their own lattices. They're at 0 K, with one defect in a small periodic cell. Each migration barrier counts from the lowest state in its own cell, so an interface that binds the mover can have a higher one than the crystal and still carry more. A migration barrier leaves out the cost of forming the defect. Antisites weren't sought beside a guest, while one of the host's own defects stands for any small group that was found with that atom less or more. Guests weren't tried inside the liner or cap. This sort missed its lab check, of activation energies along wires' interfaces. Differences between liners or caps were off by 0.39 eV, or 128% of their measured size. Real liners and caps are often amorphous, and ours are crystals. The clean interface already has Ti on a site of the crystal's Si (0.8 Å from the plane) and Si on a site of the crystal's Ti (1.4 Å from the plane). Sites here are named by their atoms in the clean cell. So a guest or vacancy in such an atom's place is really on the other sublattice, and its binding includes that antisite's removal, while the other element in its place restores the crystal's order."}, {"for": ["the Ti interstitial"], "about": "r²SCAN forms and saddles in the DFT code, from a learned potential's search, with the other methods as single points on those structures, scaled to their own lattices. They're at 0 K, with one defect in a small periodic cell. Each migration barrier counts from the lowest state in its own cell, so an interface that binds the mover can have a higher one than the crystal and still carry more. A migration barrier leaves out the cost of forming the defect. Antisites weren't sought beside a guest, while one of the host's own defects stands for any small group that was found with that atom less or more. Guests weren't tried inside the liner or cap. This sort missed its lab check, of activation energies along wires' interfaces. Differences between liners or caps were off by 0.39 eV, or 128% of their measured size. Real liners and caps are often amorphous, and ours are crystals. The perfect crystal's energy, from which a segregation energy counts, is corrected to a cell of 384 sites, by r²SCAN's change there, in every method. The clean interface already has Ti on a site of the crystal's Si (0.8 Å from the plane) and Si on a site of the crystal's Ti (1.4 Å from the plane). Sites here are named by their atoms in the clean cell. So a guest or vacancy in such an atom's place is really on the other sublattice, and its binding includes that antisite's removal, while the other element in its place restores the crystal's order."}], "members": [{"member": "H as an interstitial", "r²SCAN": 0.1, "PBEsol": 0.08, "RPBE": 0.06}, {"member": "B as an interstitial", "r²SCAN": -0.35, "PBEsol": -0.36, "RPBE": -0.36}, {"member": "C as an interstitial", "r²SCAN": -0.89, "PBEsol": -0.61, "RPBE": -0.84}, {"member": "N as an interstitial", "r²SCAN": -0.78, "PBEsol": -0.86, "RPBE": -0.85}, {"member": "O as an interstitial", "r²SCAN": -1.11, "PBEsol": -0.95, "RPBE": -1.02}, {"member": "F as an interstitial", "note": "For F as an interstitial, at the interface: its lowest form also has Si of the clean cell over 0.7 Å from any site, as when the guest pushes an atom aside or takes its place, or the other material flexes. For F as an interstitial, in the perfect crystal: its lowest form also has Si of the clean cell over 0.7 Å from any site, as when the guest pushes an atom aside or takes its place.", "r²SCAN": -0.88, "PBEsol": -0.87, "RPBE": -0.87}, {"member": "the Si interstitial", "note": "For the Si interstitial, at the interface: in this narrow cell its displaced atoms can form a row that closes on its own image, which is no lone defect. Such forms were set aside, with the hops whose proposed paths pass them, though one such form lies 0.41 eV lower in r²SCAN, at the relaxations' settings. ", "r²SCAN": 0.18, "PBEsol": 0.26, "RPBE": 0.04}, {"member": "the Ti interstitial", "note": "For the Ti interstitial, in the perfect crystal: its route in any direction passes a form with an atom on another element's site, and such routes weren't sought systematically. This cell has three times the area of our usual one for this interface, in which a defect can join its own image, so other movers' values in that one aren't strictly comparable.", "r²SCAN": -0.6, "PBEsol": -0.74, "RPBE": -0.64}], "agreement": {"margin": 0.05, "all methods": {"on_each_member's_sign": {"agree": 7, "disagree": 0, "too_close_to_tell": 1}, "on_each_pair's_order": {"agree": 23, "disagree": 2, "too_close_to_tell": 3}}, "PBEsol against r²SCAN": {"on_each_member's_sign": {"agree": 8, "disagree": 0}, "on_each_pair's_order": {"agree": 24, "disagree": 2, "too_close_to_tell": 2}, "mean_difference": 0.035, "mean_absolute_difference_as_percent_of_the_mean_size": 16.0, "mean_absolute_difference_in_changes_between_members_as_percent_of_their_mean_size": 28.3}, "RPBE against r²SCAN": {"on_each_member's_sign": {"agree": 7, "disagree": 0, "too_close_to_tell": 1}, "on_each_pair's_order": {"agree": 24, "disagree": 0, "too_close_to_tell": 4}, "mean_difference": -0.0187, "mean_absolute_difference_as_percent_of_the_mean_size": 9.2, "mean_absolute_difference_in_changes_between_members_as_percent_of_their_mean_size": 15.2}}}]}